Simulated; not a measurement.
{"formula": "TiAuZn", "space_group": "P6_3/mmc", "property": "plasma frequency and Fermi velocity", "method": {"name": "r²SCAN", "program": "The DFT code and BoltzTraP2 26.3.1", "known_error": "In our tests on 28 metals, its plasma frequencies missed the measured ones by 13% in the median and were mostly too high, most of all in the magnets Fe and FeSn, at 1.7 and 2.6 times the measured."}, "notes": ["BoltzTraP2 interpolated the bands from 188 irreducible k-points. The sums over the Fermi surface are at 300 K, without spin–orbit coupling, averaged over magnetic domains. The plasma frequency is Drude's, unscreened. All electrons are taken to have one mean free path λ, which isn't calculated. Correlations that make electrons heavier are left out.", "These are the figures of the magnetic order that is given, and can change much with that order."], "caution": "The crystal's structure or ground state is in some doubt; see the notes after the results.", "structure": {"cell": {"a": 4.431, "c": 5.586}, "sites": [["Ti", "2a", 0, 0, 0], ["Au", "2c", "1/3", "2/3", 0.25], ["Zn", "2d", "1/3", "2/3", 0.75]], "relaxed_in": "r²SCAN", "starting_structure": "a guess, made by putting other elements into another crystal's structure, and relaxing or resizing it with learned potentials"}, "values": {"plasma_frequency_eV": 2.68, "rms_fermi_velocity_1e5_m_per_s": 3.01, "resistivity_times_mean_free_path_1e-16_ohm_m2": 22.3, "lowest_plasma_frequency_eV": 2.66, "highest_plasma_frequency_eV": 2.69, "resistivity_times_mean_free_path_along_best_axis_1e-16_ohm_m2": 21.5, "resistivity_times_mean_free_path_along_worst_axis_1e-16_ohm_m2": 22.8}, "ground_state": {"method": "r²SCAN", "program": "dft", "energy_above_hull_meV_per_atom": 0, "magnetic_order": "antiferromagnetic"}, "notes_on_the_results": {"notes": ["The plasma frequency is 2.69 eV in the ab plane and 2.66 along c, with a root mean square of 2.68. On their own k-mesh, these sums have 0.48 states per eV and atom at the Fermi level.", "The resistivity times λ is 22.8 × 10⁻¹⁶ Ω m² in the ab plane and 21.5 along c, with a harmonic mean of 22.3.", "The remaining notes are on the crystal's structure and ground state.", "Only some starts reach its moments, and DFT often gives such a metal moments that the real one lacks, so this one's may not be real.", "In its magnetic order, a distortion shifts atoms by up to 0.03 Å, which is averaged out in the structure that is given."]}, "run_times": {"this_property": ["r²SCAN single point with band energies, 3 runs (12 atoms, 864 k-points, spin-polarised): from 68 s (bands at 78 k-points) to 92 s (bands at 320 k-points) on 16 vCPUs (AMD EPYC), summing to 4.1 min.", "BoltzTraP2, band interpolation and Boltzmann transport, 2 runs (12 atoms, 14 bands): 4 s (78 irreducible k-points) and 4 s (188 irreducible k-points) on 4 vCPUs (AMD EPYC).", "Together these used 66 vCPU-minutes."]}}